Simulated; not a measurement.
{"material": "R-3 Pd₂₀Te₇(11-20) on P-42₁m BaSe₃(100)", "family": "metals on semiconductors and insulators", "design": {"substrate": "BaSe3", "film": "Pd20Te7", "fit": 1}, "method": "One abrupt interface between two stoichiometric slabs in vacuum, at 0 K, with the film strained to the substrate. Indices are on the axes of each space group's standard setting. Each crystal was relaxed beforehand in r²SCAN+rVV10 in VASP. The learned potential PET-MAD ranked its faces and endings, and with D3 chose the arrangement, and but for magnetic metals and some other magnets set the film's thinning and inner displacements and each slab's far face, which DFT holds as they are. r²SCAN+rVV10 in our DFT code (PAW, 480 eV, dipole correction) relaxed up to 6 Å on each side of the interface, and the same atoms of each slab alone, for up to three pairs of endings. The values are those of the pair with the highest work of separation less the cost of its two cuts, which is the potential's less what the bare slabs gain in DFT. Band edges are those of the unstrained bulk crystals in HSE06, plus any spin–orbit shift from r²SCAN in VASP, lined up by the atoms' potentials in each slab's middle, and followed to the interface along any field there.", "check_against_measurements": {"summary": "The barriers were compared with published measurements on 249 pairs, whatever face was measured and with a pair's two barriers related by its measured gap, and were 0.45 eV off for electrons and 0.53 for holes (root mean square), with the largest misses on wide gaps. Their differences between two substrates under one metal beat predicting none, though for electrons only narrowly without the gaps of over 5 eV, but those between two metals on one substrate didn't: they were 0.44 eV off against 0.38, though 70% of those measured at 0.2 eV or more had the right sign. The works were compared with those of 62 pairs, mostly from liquid drops on ceramics or glass and then raised by 28% (the median by which the solid metals' calculated surface energies exceed their liquids' measured surface tensions), and were 0.76 J/m² too high on average, most of all on nitrides, SiC and diamond, and their differences were worse than predicting none (1.04 against 0.54 J/m²). The dipole is unchecked. Where two metals' barriers were calculated to differ by 0.65 eV or more, the measured difference was typically a third of that, so a ranking of metals is the calculation's, and may not hold in real contacts. The 25 electron barriers that were calculated at 0.6 eV or less, with 1.5 eV or more for holes, were 0.5 eV too low on average. About a fifth of the library was added after this comparison: most of its magnets, ordered alloys and semimetals, every crystal of over 24 atoms, and those with Pr, Nd or a noble gas. Eleven electron barriers with those metals, seven of them Cr's, were then 0.77 eV off, or 0.43 without Cr on BN, which was 2.2 eV too low. Three more were stopped unfinished.", "properties": {"electron barrier": {"bar": "missed, with an error in a change of substrate of 0.63 eV, against a bar of 0.40 and 1.31 for predicting no change", "least_change_taken_as_resolved": "0.65 eV"}, "hole barrier": {"bar": "missed, with an error in a change of substrate of 0.80 eV, against a bar of 0.40 and 1.71 for predicting no change", "least_change_taken_as_resolved": "0.8 eV"}}, "failed": {"a barrier's change between two metals on one substrate": "an error of 0.44 eV, against a bar of 0.40 and 0.38 for predicting no change", "work of separation": "an error in a change of 1.04 J/m², against a bar of 0.45 and 0.54 for predicting no change"}}, "known_limit": "Against measurements of liquid metals on crystals with a gap, this method's works of separation did worse than predicting no change. They are those of ideal, clean faces, and can be many times the measured ones, above all on diamond, SiC and nitrides.", "warnings": ["Only those faces of Pd₂₀Te₇ that have small cells were tried, so it may have one of lower energy.", "Nothing tests how far the two crystals would react in time, or whether this interface could be grown. Other faces, endings or oxygen contents can give very different values."], "caution": "Some of these results are doubtful; see the notes after them.", "substrate": {"formula": "BaSe3", "space_group": "P-42_1m", "lattice_lengths_A": [7.308, 7.308, 4.229], "face": "(100)", "cells_in_the_ending": 1, "outer_planes_before_relaxing": "Se, BaSe at 1.4 Å, Se at 2.8 Å", "on_the_relaxed_bare_face": "each element's outermost atom lies at a depth of 0.0 Å for Se and 1.7 Å for Ba", "hse06_gap_eV": 1.86, "r2scan_rvv10_gap_without_spin_orbit_coupling_eV": 1.33, "spin_orbit_coupling_included": true, "bare_ionisation_energy_eV": 5.93, "bare_electron_affinity_eV": 4.08}, "film": {"formula": "Pd20Te7", "space_group": "R-3", "lattice_lengths_A": [11.879, 11.879, 11.262], "face": "(11-20)", "cells_in_the_ending": 1, "outer_planes_before_relaxing": "Pd₂Te, Pd₃ at 0.6 Å, PdTe at 0.9 Å, Pd at 1.2 Å", "on_the_relaxed_bare_face": "each element's outermost atom lies at a depth of 0.0 Å for Te and 0.3 Å for Pd", "note": "The lattice lengths are the unstrained crystal's, and the bare levels the strained film's.", "bare_work_function_eV": 4.87}, "fit": "2 cells of Pd₂₀Te₇(11-20) on 5 of BaSe₃(100), with [0001] along [012], in 154.5 Å² and 248 atoms; the film is strained by +4.2% and −4.0% in the plane and +0.0% along its normal", "values": {"electron_barrier_eV": 0.79, "hole_barrier_eV": 1.07, "work_of_separation_J_per_m2": 1.15, "shortest_distance_across_A": 2.43, "interface_dipole_eV": 0.0}, "standard_errors": {}, "definitions": {"electron_barrier_eV": "The substrate's conduction edge less the Fermi level.", "hole_barrier_eV": "The Fermi level less the substrate's valence edge.", "work_of_separation_J_per_m2": "The energy to part the interface into two relaxed slabs, with the film still strained.", "shortest_distance_across_A": "The shortest distance between an atom of the substrate and one of the film.", "interface_dipole_eV": "How far joining raises the film's levels against the substrate's, from where a common vacuum level puts them."}, "search": ["the learned potential PET-MAD, with D3's dispersion, relaxed 48 placings of 3 pairs of endings, and has a work of separation of 1.19 J/m² for this one", "BaSe₃ ends, before relaxing and in one cell of its face, in Se, BaSe at 1.4 Å, Se at 2.8 Å", "Pd₂₀Te₇ ends, before relaxing and in one cell of its face, in Pd₂Te, Pd₃ at 0.6 Å, PdTe at 0.9 Å, Pd at 1.2 Å"], "other_endings": ["in the same DFT with Pd₂₀Te₇ ending in Pd₂Te, Pd₂Te at 1.0 Å, Pd₃ at 1.4 Å, PdTe at 1.8 Å, which ranks 0.07 J/m² behind: electron barrier 0.62 eV, hole barrier 1.24 eV, dipole +0.03 eV and work of separation 1.09 J/m², with a bare work function of 4.72 eV for Pd₂₀Te₇ and Pd–Se nearest across (its joined cell's furthest atom, of Se, moved 1.26 Å; less sure, for a rearranged joined cell and the start of a reaction or of mixing)", "in the same DFT with Pd₂₀Te₇ ending in Pd₂Te, Pd₂Te at 0.7 Å, Pd₂Te at 1.6 Å, Pd₃ at 2.1 Å, which ranks 0.14 J/m² behind: electron barrier 0.50 eV, hole barrier 1.36 eV, dipole +0.25 eV and work of separation 0.96 J/m², with a bare work function of 4.83 eV for Pd₂₀Te₇ and Pd–Se nearest across (its joined cell's furthest atom, of Se, moved 1.51 Å; less sure, for a rearranged joined cell, a rearranged bare slab, the start of a reaction or of mixing and a slab that may have changed form)"], "bonding": "shortest distance across 2.43 Å (Pd–Se, the film's atom first); contacts within 1.17 times their covalent radii and 0.7 Å of both atoms' shortest: Pd–Se 10.4 per nm² at 2.43–2.66 Å, Te–Ba 1.9 per nm² at 3.39–3.89 Å, Pd–Ba 1.3 per nm² at 3.56–4.11 Å", "structure": {"cell_A": [[-8.457, 7.308, 0.0], [-12.686, -7.308, 0.0], [0.0, 0.0, 50.4]], "symbols": "Se Ba Se Se Se Ba Se Se Se Ba Se Se Se Ba Se Se Se Ba Se Se Se Ba Se Se Se Ba Se Se Se Ba Se Se Se Ba Se Se Se Ba Se Se Se Ba Se Se Se Ba Se Se Se Ba Se Se Se Ba Se Se Se Ba Se Se Se Ba Se Se Se Ba Se Se Se Ba Se Se Se Ba Se Se Se Ba Se Se Se Ba Se Se Se Ba Se Se Se Ba Se Se Se Ba Se Se Se Ba Se Se Se Ba Se Se Se Ba Se Se Se Ba Se Se Se Ba Se Se Se Ba Se Se Se Ba Se Se Se Ba Se Se Se Ba Se Se Se Ba Se Se Se Ba Se Se Te Pd Pd Pd Pd Te Pd Pd Te Pd Pd Pd Te Pd Pd Pd Pd Te Pd Pd Te Pd Pd Pd Te Pd Pd Te Pd Pd Pd Pd Te Pd Pd Te Pd Pd Pd Te Pd Pd Pd Pd Te Pd Pd Te Pd Pd Pd Te Pd Pd Te Pd Pd Pd Pd Te Pd Pd Te Pd Pd Pd Te Pd Pd Pd Pd Te Pd Pd Te Pd Pd Pd Te Pd Pd Te Pd Pd Pd Pd Te Pd Pd Te Pd Pd Pd Te Pd Pd Pd Pd Te Pd Pd Te Pd Pd Pd Te Pd Pd", "substrate_atoms": 140, "positions_from_the_learned_potential_A": [[-14.81, 2.01, 6.53], [-16.89, 0.09, 8.23], [-7.68, -3.86, 7.83], [-6.38, -2.35, 9.22], [-14.74, 1.46, 10.31], [-8.44, -3.6, 11.62], [-13.42, 0.04, 11.71], [-6.28, -1.4, 13.05], [-14.86, 2.26, 13.91], [-16.91, -0.0, 15.31], [-7.73, -3.65, 15.31], [-6.4, -2.26, 16.7], [-14.74, 1.4, 17.56], [-8.46, -3.65, 18.96], [-13.41, -0.0, 18.96], [-6.28, -1.4, 20.36], [-14.86, 2.26, 21.22], [-16.91, -0.0, 22.61], [-7.73, -3.65, 22.61], [-6.4, -2.26, 24.01], [-14.74, 1.4, 24.87], [-8.41, -3.63, 26.32], [-13.46, -0.1, 26.18], [-6.3, -1.43, 27.83], [-14.86, 2.52, 28.61], [-16.85, 0.14, 29.44], [-15.64, 1.9, 31.83], [-5.39, -1.82, 31.93], [-10.58, 2.01, 6.53], [-12.66, 0.09, 8.23], [-11.91, 3.45, 7.83], [-10.61, 4.96, 9.22], [-10.51, 1.46, 10.31], [-12.67, 3.71, 11.62], [-9.19, 0.04, 11.71], [-10.51, 5.91, 13.05], [-10.63, 2.26, 13.91], [-12.69, -0.0, 15.31], [-11.96, 3.65, 15.31], [-10.63, 5.05, 16.7], [-10.51, 1.4, 17.56], [-12.69, 3.65, 18.96], [-9.18, -0.0, 18.96], [-10.51, 5.91, 20.36], [-10.63, 2.26, 21.22], [-12.69, -0.0, 22.61], [-11.96, 3.65, 22.61], [-10.63, 5.05, 24.01], [-10.51, 1.4, 24.87], [-12.75, 3.64, 26.33], [-9.21, 0.0, 26.3], [-10.51, 5.89, 27.63], [-10.65, 2.42, 28.57], [-12.87, 0.3, 29.52], [-12.02, 3.85, 30.01], [-10.39, 5.25, 31.11], [-6.35, 2.01, 6.53], [-8.43, 0.09, 8.23], [-7.68, 3.45, 7.83], [-6.38, 4.96, 9.22], [-6.28, 1.46, 10.31], [-8.44, 3.71, 11.62], [-4.96, 0.04, 11.71], [-18.97, -1.4, 13.05], [-6.4, 2.26, 13.91], [-8.46, -0.0, 15.31], [-7.73, 3.65, 15.31], [-6.4, 5.05, 16.7], [-6.28, 1.4, 17.56], [-8.46, 3.65, 18.96], [-4.95, -0.0, 18.96], [-18.97, -1.4, 20.36], [-6.4, 2.26, 21.22], [-8.46, -0.0, 22.61], [-7.73, 3.65, 22.61], [-6.4, 5.05, 24.01], [-6.28, 1.4, 24.87], [-8.48, 3.62, 26.2], [-5.05, -0.02, 26.34], [-18.93, -1.48, 27.56], [-6.34, 2.33, 28.49], [-8.49, 0.38, 29.83], [-7.6, 3.79, 29.86], [-18.82, -1.99, 31.11], [-14.81, -5.3, 6.53], [-4.21, 0.09, 8.23], [-16.14, -3.86, 7.83], [-14.83, -2.35, 9.22], [-2.06, 1.46, 10.31], [-16.9, -3.6, 11.62], [-0.73, 0.04, 11.71], [-14.74, -1.4, 13.05], [-14.86, -5.05, 13.91], [-4.23, -0.0, 15.31], [-16.19, -3.65, 15.31], [-14.86, -2.26, 16.7], [-2.06, 1.4, 17.56], [-4.23, 3.65, 18.96], [-0.72, -0.0, 18.96], [-14.74, -1.4, 20.36], [-14.86, -5.05, 21.22], [-4.23, -0.0, 22.61], [-16.19, -3.65, 22.61], [-14.86, -2.26, 24.01], [-2.06, 1.4, 24.87], [-4.2, 3.56, 26.22], [-0.73, -0.04, 26.21], [-14.71, -1.57, 27.65], [-14.76, -4.89, 28.87], [-4.13, 0.14, 29.76], [-16.12, -3.99, 30.67], [-14.31, -1.83, 31.95], [-10.58, -5.3, 6.53], [-12.66, -7.22, 8.23], [-11.91, -3.86, 7.83], [-10.61, -2.35, 9.22], [-10.51, -5.85, 10.31], [-12.67, -3.6, 11.62], [-17.65, 0.04, 11.71], [-10.51, -1.4, 13.05], [-10.63, -5.05, 13.91], [0.0, 0.0, 15.31], [-11.96, -3.65, 15.31], [-10.63, -2.26, 16.7], [-10.51, -5.91, 17.56], [-12.69, -3.65, 18.96], [-17.64, -0.0, 18.96], [-10.51, -1.4, 20.36], [-10.63, -5.05, 21.22], [0.0, 0.0, 22.61], [-11.96, -3.65, 22.61], [-10.63, -2.26, 24.01], [-10.51, -5.91, 24.87], [-12.67, -3.67, 26.19], [-17.62, -0.07, 26.14], [-10.5, -1.36, 27.8], [-10.64, -5.01, 28.46], [-21.08, 0.01, 29.57], [-11.05, -3.61, 30.32], [-8.88, -2.63, 30.84], [-4.65, -2.41, 43.87], [-11.45, 3.01, 43.22], [-6.41, -0.44, 43.36], [-13.99, -0.36, 42.85], [-7.18, 3.36, 42.87], [-15.66, 1.8, 43.04], [-9.58, 5.25, 42.21], [-10.94, 0.56, 42.0], [-19.49, -1.3, 42.33], [-6.62, -2.86, 42.08], [-7.73, 1.0, 41.42], [-13.4, 2.02, 41.56], [-9.62, 2.77, 41.41], [-12.21, 4.64, 41.18], [-15.99, -0.46, 40.88], [-7.49, 4.17, 40.38], [-15.99, 2.39, 40.43], [-12.86, -0.38, 40.38], [-20.19, -0.45, 39.74], [-11.41, 1.9, 39.47], [-13.77, 3.67, 39.38], [-10.18, 4.5, 39.17], [-7.29, -2.02, 39.24], [-8.58, 2.07, 38.88], [-16.98, 0.54, 38.77], [-4.25, -1.35, 38.52], [-14.08, 1.3, 38.47], [-7.78, 4.88, 37.9], [-8.02, -4.3, 37.7], [-1.46, -0.45, 37.73], [-8.28, -0.39, 37.09], [-12.26, 3.52, 37.13], [-10.43, 1.64, 36.98], [-6.16, -2.18, 36.53], [-16.12, 0.57, 36.26], [-3.45, -1.43, 35.93], [-9.65, 4.49, 36.09], [-13.04, 1.13, 35.86], [-8.05, 2.12, 35.95], [-15.03, 2.83, 35.36], [-6.79, 4.68, 35.44], [-10.5, -0.28, 35.23], [-13.18, 4.24, 34.06], [-11.03, 2.6, 34.48], [-7.28, -0.55, 34.48], [-4.59, -0.25, 33.68], [-17.1, 2.06, 33.85], [-8.55, 3.63, 33.71], [-7.34, -3.01, 32.84], [-10.64, 5.46, 33.58], [-13.71, 1.57, 33.28], [-11.32, 0.83, 32.51], [-7.7, 5.98, 32.88], [-8.86, 1.1, 33.31], [-15.23, -2.41, 43.87], [-13.56, -4.29, 43.22], [-16.98, -0.44, 43.36], [-3.42, -0.36, 42.85], [-9.29, -3.95, 42.87], [-5.09, 1.8, 43.04], [-11.69, -2.06, 42.21], [-13.05, -6.75, 42.0], [-8.92, -1.3, 42.33], [-17.19, -2.86, 42.08], [-18.3, 1.0, 41.42], [-2.83, 2.02, 41.56], [-11.74, -4.54, 41.41], [-14.33, -2.66, 41.18], [-5.41, -0.46, 40.88], [-9.61, -3.14, 40.38], [-5.42, 2.39, 40.43], [-2.29, -0.38, 40.38], [-9.62, -0.45, 39.74], [-13.52, -5.4, 39.47], [-15.89, -3.64, 39.38], [-12.3, -2.8, 39.17], [-17.86, -2.02, 39.24], [-10.69, -5.23, 38.88], [-6.41, 0.54, 38.77], [-14.82, -1.35, 38.52], [-3.51, 1.3, 38.47], [-9.9, -2.43, 37.9], [-5.88, 3.02, 37.68], [-11.87, -0.43, 37.84], [-18.9, -0.35, 37.1], [-14.45, -3.81, 37.1], [-12.63, -5.69, 37.04], [-16.73, -2.15, 36.48], [-5.4, 0.56, 36.34], [-14.06, -1.28, 36.01], [-11.85, -2.69, 36.14], [-2.63, 1.07, 35.51], [-10.28, -5.08, 36.03], [-4.42, 2.91, 35.27], [-8.85, -2.68, 35.37], [-8.54, 7.04, 35.23], [-15.07, -2.76, 34.11], [-13.19, -4.65, 34.64], [-18.15, -0.37, 34.46], [-15.91, -0.33, 32.98], [-6.27, 2.0, 33.74], [-10.89, -3.54, 33.79], [-17.69, -2.79, 33.18], [-12.63, -1.17, 33.66], [-3.38, 2.2, 32.86], [-1.17, 0.73, 32.93], [-9.81, -1.4, 32.78], [-11.22, -6.03, 33.06]], "relaxed_positions_A": [[-14.81, 2.01, 6.53], [-16.89, 0.09, 8.23], [-7.68, -3.86, 7.83], [-6.38, -2.35, 9.22], [-14.74, 1.46, 10.31], [-8.44, -3.6, 11.62], [-13.42, 0.04, 11.71], [-6.28, -1.4, 13.05], [-14.86, 2.26, 13.91], [-16.91, 0.0, 15.31], [-7.73, -3.65, 15.31], [-6.4, -2.26, 16.7], [-14.74, 1.4, 17.56], [-8.46, -3.65, 18.96], [-13.41, 0.0, 18.96], [-6.28, -1.4, 20.36], [-14.86, 2.26, 21.22], [-16.91, 0.0, 22.61], [-7.73, -3.65, 22.61], [-6.4, -2.26, 24.01], [-14.74, 1.4, 24.87], [-8.41, -3.63, 26.34], [-13.42, -0.06, 26.19], [-6.3, -1.39, 27.78], [-14.84, 2.51, 28.59], [-16.84, 0.19, 29.53], [-15.65, 1.99, 31.9], [-5.52, -1.73, 31.84], [-10.58, 2.01, 6.53], [-12.66, 0.09, 8.23], [-11.91, 3.45, 7.83], [-10.61, 4.96, 9.22], [-10.51, 1.46, 10.31], [-12.67, 3.71, 11.62], [-9.19, 0.04, 11.71], [-10.51, 5.91, 13.05], [-10.63, 2.26, 13.91], [-12.69, 0.0, 15.31], [-11.96, 3.65, 15.31], [-10.63, 5.05, 16.7], [-10.51, 1.4, 17.56], [-12.69, 3.65, 18.96], [-9.18, 0.0, 18.96], [-10.51, 5.91, 20.36], [-10.63, 2.26, 21.22], [-12.69, 0.0, 22.61], [-11.96, 3.65, 22.61], [-10.63, 5.05, 24.01], [-10.51, 1.4, 24.87], [-12.74, 3.64, 26.34], [-9.18, 0.03, 26.29], [-10.49, 5.9, 27.6], [-10.65, 2.42, 28.59], [-12.84, 0.29, 29.54], [-12.1, 3.85, 29.95], [-10.44, 5.21, 31.1], [-6.35, 2.01, 6.53], [-8.43, 0.09, 8.23], [-7.68, 3.45, 7.83], [-6.38, 4.96, 9.22], [-6.28, 1.46, 10.31], [-8.44, 3.71, 11.62], [-4.96, 0.04, 11.71], [-18.97, -1.4, 13.05], [-6.4, 2.26, 13.91], [-8.46, 0.0, 15.31], [-7.73, 3.65, 15.31], [-6.4, 5.05, 16.7], [-6.28, 1.4, 17.56], [-8.46, 3.65, 18.96], [-4.95, 0.0, 18.96], [-18.97, -1.4, 20.36], [-6.4, 2.26, 21.22], [-8.46, 0.0, 22.61], [-7.73, 3.65, 22.61], [-6.4, 5.05, 24.01], [-6.28, 1.4, 24.87], [-8.47, 3.61, 26.23], [-5.01, -0.01, 26.31], [-18.89, -1.44, 27.56], [-6.35, 2.36, 28.52], [-8.43, 0.34, 29.91], [-7.64, 3.8, 29.9], [-18.81, -2.03, 31.12], [-14.81, -5.3, 6.53], [-4.21, 0.09, 8.23], [-16.14, -3.86, 7.83], [-14.83, -2.35, 9.22], [-2.06, 1.46, 10.31], [-16.9, -3.6, 11.62], [-0.73, 0.04, 11.71], [-14.74, -1.4, 13.05], [-14.86, -5.05, 13.91], [-4.23, 0.0, 15.31], [-16.19, -3.65, 15.31], [-14.86, -2.26, 16.7], [-2.06, 1.4, 17.56], [-4.23, 3.65, 18.96], [-0.72, 0.0, 18.96], [-14.74, -1.4, 20.36], [-14.86, -5.05, 21.22], [-4.23, 0.0, 22.61], [-16.19, -3.65, 22.61], [-14.86, -2.26, 24.01], [-2.06, 1.4, 24.87], [-4.2, 3.57, 26.23], [-0.7, -0.02, 26.2], [-14.72, -1.5, 27.62], [-14.74, -4.89, 28.81], [-4.1, 0.14, 29.74], [-16.02, -3.94, 30.64], [-14.39, -1.84, 31.9], [-10.58, -5.3, 6.53], [-12.66, -7.22, 8.23], [-11.91, -3.86, 7.83], [-10.61, -2.35, 9.22], [-10.51, -5.85, 10.31], [-12.67, -3.6, 11.62], [-17.65, 0.04, 11.71], [-10.51, -1.4, 13.05], [-10.63, -5.05, 13.91], [0.0, 0.0, 15.31], [-11.96, -3.65, 15.31], [-10.63, -2.26, 16.7], [-10.51, -5.91, 17.56], [-12.69, -3.65, 18.96], [-17.64, 0.0, 18.96], [-10.51, -1.4, 20.36], [-10.63, -5.05, 21.22], [0.0, 0.0, 22.61], [-11.96, -3.65, 22.61], [-10.63, -2.26, 24.01], [-10.51, -5.91, 24.87], [-12.66, -3.66, 26.23], [-17.58, -0.03, 26.16], [-10.48, -1.32, 27.79], [-10.65, -5.0, 28.46], [-21.07, 0.01, 29.58], [-11.16, -3.44, 30.17], [-8.91, -2.71, 30.82], [-4.67, -2.42, 43.88], [-11.46, 3.0, 43.23], [-6.43, -0.45, 43.37], [-14.01, -0.38, 42.86], [-7.19, 3.35, 42.88], [-15.68, 1.79, 43.05], [-9.6, 5.23, 42.22], [-10.96, 0.55, 42.0], [-19.51, -1.32, 42.33], [-6.63, -2.88, 42.08], [-7.75, 0.98, 41.43], [-13.42, 2.01, 41.57], [-9.64, 2.76, 41.42], [-12.23, 4.63, 41.18], [-16.0, -0.48, 40.88], [-7.51, 4.16, 40.38], [-16.01, 2.38, 40.44], [-12.88, -0.39, 40.39], [-20.21, -0.46, 39.75], [-11.42, 1.89, 39.48], [-13.79, 3.65, 39.38], [-10.2, 4.49, 39.17], [-7.31, -2.03, 39.25], [-8.59, 2.06, 38.88], [-17.0, 0.53, 38.77], [-4.26, -1.36, 38.52], [-14.1, 1.29, 38.47], [-7.8, 4.87, 37.9], [-8.04, -4.31, 37.69], [-1.51, -0.47, 37.68], [-8.34, -0.4, 37.11], [-12.26, 3.51, 37.15], [-10.42, 1.63, 36.98], [-6.19, -2.18, 36.59], [-16.01, 0.57, 36.3], [-3.48, -1.46, 35.91], [-9.67, 4.44, 36.1], [-13.06, 1.15, 35.84], [-8.01, 2.09, 35.97], [-15.02, 2.87, 35.36], [-6.81, 4.67, 35.47], [-10.58, -0.28, 35.19], [-13.19, 4.29, 34.03], [-11.07, 2.62, 34.45], [-7.25, -0.53, 34.55], [-4.63, -0.25, 33.62], [-17.1, 2.08, 33.91], [-8.54, 3.59, 33.73], [-7.36, -2.91, 32.96], [-10.64, 5.51, 33.58], [-13.64, 1.62, 33.24], [-11.29, 0.8, 32.51], [-7.78, 5.92, 32.81], [-8.87, 1.06, 33.37], [-15.24, -2.42, 43.88], [-13.58, -4.31, 43.23], [-17.0, -0.45, 43.37], [-3.44, -0.38, 42.86], [-9.31, -3.96, 42.88], [-5.11, 1.79, 43.05], [-11.71, -2.07, 42.22], [-13.07, -6.76, 42.0], [-8.94, -1.32, 42.33], [-17.21, -2.88, 42.08], [-18.32, 0.98, 41.43], [-2.84, 2.01, 41.57], [-11.75, -4.55, 41.42], [-14.34, -2.68, 41.18], [-5.43, -0.48, 40.88], [-9.63, -3.15, 40.38], [-5.43, 2.38, 40.44], [-2.31, -0.39, 40.39], [-9.64, -0.46, 39.75], [-13.54, -5.42, 39.48], [-15.91, -3.65, 39.38], [-12.31, -2.82, 39.17], [-17.88, -2.03, 39.25], [-10.71, -5.25, 38.88], [-6.43, 0.53, 38.77], [-14.84, -1.36, 38.52], [-3.53, 1.29, 38.47], [-9.91, -2.44, 37.9], [-5.88, 3.0, 37.68], [-11.91, -0.44, 37.8], [-18.94, -0.35, 37.13], [-14.47, -3.81, 37.06], [-12.65, -5.71, 37.03], [-16.77, -2.12, 36.45], [-5.33, 0.54, 36.36], [-14.03, -1.28, 36.02], [-11.82, -2.69, 36.08], [-2.62, 1.02, 35.42], [-10.29, -5.1, 36.06], [-4.4, 2.89, 35.3], [-8.91, -2.66, 35.41], [-8.55, 7.0, 35.22], [-15.1, -2.73, 34.1], [-13.23, -4.63, 34.61], [-18.06, -0.43, 34.52], [-15.79, -0.24, 33.07], [-6.27, 2.02, 33.74], [-10.88, -3.6, 33.76], [-17.73, -2.81, 33.22], [-12.67, -1.23, 33.59], [-3.38, 2.21, 32.83], [-1.19, 0.7, 32.91], [-9.85, -1.45, 32.74], [-11.24, -6.13, 33.27]], "largest_force_eV_per_A": 0.046}, "notes_on_the_results": {"warnings": ["The joined cell has rearranged, moving an atom of Se in BaSe₃ by 2.6 Å, and another search could end elsewhere.", "The crystals have begun to react or mix, and the values include that. These atoms have lost at least half of their shortest bonds to their own crystal, and are bonded to the other: 2 Se of BaSe₃ (from Se to Pd).", "In the joined cell, through much of the slab of Pd₂₀Te₇, some distances between neighbours have changed by about 0.4 Å beyond any strain, so it may no longer have the structure that is named."]}, "run_times": ["structure search with the learned potential PET-MAD and D3 (248 atoms): 1,251 s on 16 vCPUs (AMD EPYC).", "r²SCAN+rVV10 potentials and edges of a bulk crystal in our DFT code (8 atoms): 6 s on 16 vCPUs (AMD EPYC).", "HSE06 band edges of a bulk crystal in our DFT code (8 atoms): 23 s on 16 vCPUs (AMD EPYC).", "r²SCAN+rVV10 relaxation of a slab in our DFT code, 2 runs (248 atoms): 1,410 to 1,423 s each on 60 vCPUs (AMD EPYC, Intel Xeon).", "r²SCAN+rVV10 single point of a slab in our DFT code, 3 runs (248 atoms): 648 to 1,749 s each on 60 vCPUs (AMD EPYC, Intel Xeon).", "r²SCAN+rVV10 relaxation of a slab in our DFT code, 5 runs (108 to 248 atoms): 309 to 5,219 s each on 16 vCPUs (AMD EPYC, Intel Xeon).", "r²SCAN+rVV10 single point of a slab in our DFT code, 4 runs (108 to 140 atoms): 137 to 418 s each on 16 vCPUs (AMD EPYC, Intel Xeon).", "r²SCAN+rVV10 relaxation of a slab in our DFT code, with no result as it stopped with an error, 4 runs: 344 to 1,380 s each on 16 vCPUs (AMD EPYC)."]}